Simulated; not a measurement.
{"film": "amorphous InGaZnO₄", "defect": "one added O", "series": "Added O atoms in amorphous InGaZnO₄, from site to site", "method": "Plane-wave PAW DFT in our DFT code, at the one k-point (¼, ¼, ¼) and at the film's own fixed lattice. r²SCAN found the structures, with the middle of a smooth cutoff at 330 eV in the searches and then at 540 eV. HSE06, DD-PBE0 and HISS are single points at those structures, at 510 eV. DD-PBE0 has 1/ε∞ = 0.276 of exact exchange, by the film's calculated ε∞, and HISS is a double range-separated hybrid. An even number of electrons was relaxed without spin, and then tested for a lower magnetic state in r²SCAN, but in the hybrids only at a peroxide's saddles with a narrow gap. \"HSE06, relaxed\" is no single point, but has each structure converged again in HSE06. At each charge DFT relaxed starting structures about the site. Where a first round of those gave a form of the wanted sort, with an even number of electrons, a learned potential proposed more. The lowest form of that sort was taken, which needn't be the lowest in the cell. Where hops were searched, it then settled, step by step, into any lower minimum that it reaches with its charge kept, either over less than 0.2 eV or, if that minimum is no hop away, by a way no higher than its lowest hop. The film wasn't annealed about it. At −2 the added O is an oxide ion like the rest, and is taken to be the one that is left over when all O are matched to the perfect film's sites by the least movement. At 0 two O are bonded, as a peroxide. The first starts lay within about 3.5 Å of the chosen O, and were followed wherever they relaxed to. The charge −1, which has one hole within 4.2 Å of the added O, was searched from their forms. A single hole counts as trapped if two atoms have at least 0.45 of its spin in r²SCAN, by Hirshfeld's moments. r²SCAN tends to spread a hole, and to distort the film too little about it. It may find none where a hybrid would, and the hybrids' single points may bind one too weakly. That, or a missed form, would make the correlation energy U too low. So a hole was also relaxed in HSE06 directly, with the metals pushed back from one O near the defect, and the spin set there. It began from r²SCAN's lowest minimum, or from the form with no hole, and r²SCAN's starts may include its result. In \"HSE06, relaxed\", levels and comparisons between sites take the lower of the two forms, unless that hole went over 4.2 Å away. Where it's over 0.1 eV the lower, those comparisons leave out the other methods' values that involve this charge, as a film's means always do. They leave out those values in every method where HSE06's hole didn't stay at the defect, and r²SCAN's lies over 0.2 eV above one that spread or went elsewhere. A hop moves the defect by over 1.5 Å, or changes which anions are bonded to each other. It keeps its charge all the way, and in r²SCAN has a barrier back of at least 0.15 eV. Ways on which the charge leaves for a band weren't aimed at, and don't count. An oxide ion often moves by pushing on the next, so any O within 3 Å of it may make that move. But where the spare's own place moves no more than 1.5 Å, it's called a rearrangement, and isn't ranked among the ion's hops. A peroxide's paths were searched without spin, so a lower one on which its two holes part would be missed. A hop's barrier is r²SCAN's highest saddle over the start, with no zero-point energy or correction for images. Where it has several, those within 0.1 eV of that one were tested too, and some lower ones, as where its prefactor is large. So was every saddle at which a peroxide's bond is over 1.6 Å long, or shared with a third O, as the hybrids raise those. Its rate adds the waiting time over any of them that lengthens the wait by a quarter or more in some method. An untested one may still be the slowest. A rate is along that one way, and counts no time in any minimum but the start. A hop's end may fall further. A single hop may be undone, so these aren't the activation energies of diffusion. Climbing-image nudged elastic bands (NEBs) ran towards the likeliest neighbouring minima. A saddle was sought at each hump, and any that converged was relaxed down both sides, until saddles, or NEBs with no hump, joined the two ends, or a few rounds had run. The lowest hops found are given, with each sort of end in turn. Rates are from harmonic transition-state theory with quantum modes and no thermal expansion, times Skodje and Truhlar's tunnelling factor for a parabolic barrier. A prefactor is one saddle's rate divided by exp(−barrier/kT), so it includes the zero-point energy, which the barrier leaves out. Every method's rate has r²SCAN's prefactor, in which any other mode within 15 cm⁻¹ of zero counts as 15. The modes are the whole cell's, at the lower cutoff. Structures and charges are r²SCAN's. A way that was still unjoined after a few rounds of NEBs was dropped, unless those put it under every joined hop, in which case more were run. In, Ga and Zn count as bonded to O, F or N within 2.65, 2.35 and 2.5 Å, and to Cl within 0.35 more. Two anions are bonded within 2.1 Å, or 2.3 with Cl. A metal's count of O leaves out an added O₂. Its bond to O is broken or made if it passes that length by 0.15 Å on both sides.", "film's_making": "The film is modelled by 8 cubic, periodic and stoichiometric cells of 168 atoms, with no surface and no hydrogen of their own. A learned potential cooled each from a melt, at 10 K/ps from 1,900 to 700 K, at no pressure. r²SCAN relaxed the cells to zero pressure, though a cube keeps a shear stress of about 1 GPa, and aged them: it put a vacancy (neutral, and +2) or a proton at each O, or a hydride beside each metal atom, relaxed, undid that and relaxed again, and kept any form that was over 0.04 eV lower with no O–O or metal–metal bond. A wider search can still find lower ones. A sputtered or ALD film isn't made so, and its structure may differ.", "known_errors": "At 14 sites of seven such defects in two compositions, r²SCAN's search was repeated with about twice the starts and paths. Two, of F and Cl in an O's place, found lower starts and hadn't ended. Of the others' 14 lowest barriers, eight stayed within 0.05 eV, and six fell, by 3 to 23%, so a lower hop is often missed. Converged again in cells four times as large, in r²SCAN at the lower cutoff, 13 barriers moved by 0.06 eV (root mean square; 4% of their mean), and one of them by about 20%. Another, which moves 26 atoms, didn't converge there. At the same structures, 94 r²SCAN barriers, none of them O₂'s, differed in VASP by 0.05 eV (root mean square; 4% of their mean), and the oxide ion's by 9%. Against the RPA at the same structures, 131 barriers of F, Cl, N₂ and the oxide ion differed by 8% in r²SCAN, 4% in HSE06, 5% in DD-PBE0 and 14% in HISS (root mean squares, over their mean of 1.3 eV). But 31 of a peroxide were on average 5% under the RPA's in r²SCAN, and 28% over it in HSE06, 33% in DD-PBE0 and 55% in HISS. These defects' prefactors weren't tested, and nor was the harmonic approximation.", "lab_check": "We know of no measured barrier or rate that is surely this defect's, so these values are unchecked.", "cell": {"atoms": "In24 Ga24 Zn24 O96", "side_Å": 12.84, "film's_density_g/cm³": 5.84}, "site": "cell 5, site 102, an O that was chosen at random, apart from its cell's others", "charges": [{"charge": "−2", "start": {"it_is": "an oxide ion", "its_anions": [{"atom": "O", "its_metals_(and_how_many_O_each_has)": "Ga at 2.03 Å (6 O), Zn at 2.16 Å (5 O), In at 2.18 Å (6 O), In at 2.25 Å (5 O)", "Bader_charge_e": -1.31}]}, "other_charges'_lowest_forms,_with_electrons_at_the_conduction_edge": {"0": {"away_Å": 4.7, "over_this_start,_with_that_move_but_no_barrier_eV": {"r²SCAN": 1.48, "HSE06": 1.8, "DD-PBE0": 2.61, "HISS": 2.59, "HSE06, relaxed": 1.88}}, "−1": {"away_Å": 0.6, "over_this_start,_with_that_move_but_no_barrier_eV": {"HSE06, relaxed": 1.71}}}, "search": "22 relaxations at neighbouring places, 18 NEBs and 15 saddles, some of which may be the same, with some steps of its lowest way taken from another search in this cell, whose relaxations and NEBs aren't in these counts", "hops": [{"hop": "the spare oxide ion moves on", "the_spare's_place_moves,_whichever_O_takes_it,_by_Å": 7.25, "saddles_on_the_way": 2, "film's_change": {"furthest_move": "O by 2.76 Å", "move_over_0.5_Å": "10 O and 1 Ga", "bonds_broken": "5 In–O, 2 Ga–O and 9 Zn–O", "bonds_made": "4 In–O, 3 Ga–O and 4 Zn–O"}, "saddle": {"its_unstable_mode_moves_most": "O", "moving_O's_metals": "Ga at 1.85 Å (4 O), In at 2.09 Å (5 O), Ga at 2.11 Å (5 O)", "atoms_within_3.5_Å_of_the_moving_O_xyz": "O 0.00 0.00 0.00; Ga 1.30 -1.28 0.33; In -0.31 1.80 1.02; Ga -1.26 0.60 -1.58; O -2.09 1.67 -0.19; Zn 1.85 1.55 -1.28; O -1.48 -1.16 -1.99; O 0.08 1.66 -2.27; O 2.83 -0.33 -0.12; O 1.03 -2.79 -0.75; O 1.02 3.08 -0.01; O 1.46 -2.16 1.96; O 0.07 1.36 2.98; Zn -2.51 -2.07 -0.59; O -2.53 -0.15 2.37", "imaginary_wavenumber_cm⁻¹": 120}, "end": {"it_is": "an oxide ion", "its_anions": [{"atom": "O", "its_metals_(and_how_many_O_each_has)": "Ga at 1.81 Å (4 O), Zn at 1.90 Å (4 O), Zn at 1.96 Å (4 O)", "Bader_charge_e": -1.32}]}, "end_over_the_start_eV": {"r²SCAN": -0.64, "HSE06": -0.74, "DD-PBE0": -0.76, "HISS": -0.91, "HSE06, relaxed": -0.73}, "barrier_eV": {"r²SCAN": 0.77, "HSE06": 0.79, "DD-PBE0": 0.82, "HISS": 0.92, "HSE06, relaxed": 0.8}, "barrier's_range_across_methods": {"eV": 0.15, "percent_of_their_mean": 18}, "zero-point_change_eV": -0.02, "rates": {"100 °C": {"prefactor_THz": 36.0, "log10_of_the_rate_per_second": {"r²SCAN": 3.2, "HSE06": 2.9, "DD-PBE0": 2.5, "HISS": 1.1, "HSE06, relaxed": 2.8}, "range_in_decades": 2.0}, "250 °C": {"prefactor_THz": 34.0, "log10_of_the_rate_per_second": {"r²SCAN": 6.1, "HSE06": 5.9, "DD-PBE0": 5.7, "HISS": 4.7, "HSE06, relaxed": 5.8}, "range_in_decades": 1.4}, "400 °C": {"prefactor_THz": 32.0, "log10_of_the_rate_per_second": {"r²SCAN": 7.8, "HSE06": 7.6, "DD-PBE0": 7.4, "HISS": 6.6, "HSE06, relaxed": 7.5}, "range_in_decades": 1.1}}}, {"hop": "the spare oxide ion moves on", "the_spare's_place_moves,_whichever_O_takes_it,_by_Å": 3.79, "saddles_on_the_way": 1, "film's_change": {"furthest_move": "O by 1.72 Å", "move_over_0.5_Å": "7 O", "bonds_broken": "3 In–O, 1 Ga–O and 2 Zn–O", "bonds_made": "2 In–O and 3 Ga–O"}, "saddle": {"its_unstable_mode_moves_most": "O", "moving_O's_metals": "Zn at 1.92 Å (4 O), Ga at 1.92 Å (5 O), In at 2.19 Å (5 O)", "atoms_within_3.5_Å_of_the_moving_O_xyz": "O 0.00 0.00 0.00; Zn -1.56 1.11 -0.04; Ga 0.78 0.24 1.74; In 1.42 -1.41 -0.90; O 0.82 2.08 1.22; Ga 1.78 1.86 -0.42; O 2.62 0.16 -0.22; O 1.05 -1.68 1.79; O -2.59 -0.56 0.43; In -0.90 -2.51 1.08; O -0.12 -2.79 -0.82; O -1.62 -0.93 -2.54; Ga -2.67 -1.54 -1.12; O -0.27 0.32 3.28; O 1.37 -1.12 -3.01", "imaginary_wavenumber_cm⁻¹": 112}, "end": {"it_is": "an oxide ion", "its_anions": [{"atom": "O", "its_metals_(and_how_many_O_each_has)": "Ga at 1.93 Å (5 O), Ga at 1.95 Å (5 O), Zn at 2.01 Å (5 O), Ga at 2.08 Å (5 O)", "Bader_charge_e": -1.34}]}, "end_over_the_start_eV": {"r²SCAN": 0.37, "HSE06": 0.37, "DD-PBE0": 0.37, "HISS": 0.36, "HSE06, relaxed": 0.37}, "barrier_eV": {"r²SCAN": 0.98, "HSE06": 0.95, "DD-PBE0": 0.95, "HISS": 0.91, "HSE06, relaxed": 0.95}, "barrier's_range_across_methods": {"eV": 0.07, "percent_of_their_mean": 8}, "zero-point_change_eV": 0.02, "rates": {"100 °C": {"prefactor_THz": 3.5, "log10_of_the_rate_per_second": {"r²SCAN": -0.7, "HSE06": -0.3, "DD-PBE0": -0.2, "HISS": 0.3, "HSE06, relaxed": -0.3}, "range_in_decades": 1.0}, "250 °C": {"prefactor_THz": 4.0, "log10_of_the_rate_per_second": {"r²SCAN": 3.2, "HSE06": 3.4, "DD-PBE0": 3.5, "HISS": 3.9, "HSE06, relaxed": 3.4}, "range_in_decades": 0.7}, "400 °C": {"prefactor_THz": 4.2, "log10_of_the_rate_per_second": {"r²SCAN": 5.3, "HSE06": 5.5, "DD-PBE0": 5.5, "HISS": 5.8, "HSE06, relaxed": 5.5}, "range_in_decades": 0.6}}}], "barriers_of_the_other_hops_that_were_found,_in_r²SCAN_at_the_lower_cutoff_eV": [1.08, 1.16, 1.33, 1.34, 1.52], "notes": ["r²SCAN's search also met a minimum 0.64 eV under the start, with the defect 7.3 Å away and 10 of the atoms moved by over 0.5 Å."]}, {"charge": "0", "start": {"it_is": "a peroxide ion", "bonds": ["O–O at 1.502 Å"], "its_anions": [{"atom": "O", "its_metals_(and_how_many_O_each_has)": "Zn at 1.98 Å (5 O), Ga at 2.02 Å (6 O), In at 2.25 Å (6 O)", "Bader_charge_e": -0.76}, {"atom": "O", "its_metals_(and_how_many_O_each_has)": "Ga at 2.03 Å (5 O), In at 2.26 Å (6 O)", "Bader_charge_e": -0.69}]}, "other_charges'_lowest_forms,_with_electrons_at_the_conduction_edge": {"−1": {"away_Å": 5.1, "over_this_start,_with_that_move_but_no_barrier_eV": {"HSE06, relaxed": -0.16}}, "−2": {"away_Å": 4.7, "over_this_start,_with_that_move_but_no_barrier_eV": {"r²SCAN": -1.48, "HSE06": -1.8, "DD-PBE0": -2.61, "HISS": -2.59, "HSE06, relaxed": -1.88}}}, "search": "36 relaxations at neighbouring places, 17 NEBs and 20 saddles, some of which may be the same", "hops": [{"hop": "the O–O bond passes to another pair of O", "saddles_on_the_way": 1, "film's_change": {"furthest_move": "O by 1.92 Å", "move_over_0.5_Å": "2 O", "bonds_broken": "1 In–O and 1 Ga–O", "bonds_made": "1 Zn–O"}, "saddle": {"its_unstable_mode_moves_most": "O", "bonds": ["O–O at 1.993 Å", "O–O at 1.858 Å"], "its_anions": [{"atom": "O", "its_metals_(and_how_many_O_each_has)": "Zn at 1.96 Å (6 O), Ga at 1.97 Å (6 O), In at 2.11 Å (5 O)", "Bader_charge_e": -1.07}, {"atom": "O", "its_metals_(and_how_many_O_each_has)": "Ga at 1.85 Å (4 O), Zn at 1.99 Å (5 O), In at 2.54 Å (5 O)", "Bader_charge_e": -1.0}, {"atom": "O", "its_metals_(and_how_many_O_each_has)": "Ga at 1.87 Å (4 O), Zn at 2.29 Å (5 O), Zn at 2.42 Å (6 O)", "Bader_charge_e": -0.67}], "moving_O's_metals": "Ga at 1.87 Å (4 O), Zn at 2.29 Å (5 O), Zn at 2.42 Å (6 O)", "atoms_within_3.5_Å_of_the_moving_O_xyz": "O 0.00 0.00 0.00; O -0.23 -1.84 0.15; Ga 1.67 -0.49 -0.68; O 0.13 1.99 -0.11; Zn -2.05 -1.04 0.02; Zn -0.80 1.65 1.59; O -2.48 0.65 0.93; O 2.61 0.79 0.28; Ga 0.43 -2.13 1.86; O 1.85 -0.36 -2.44; O 2.32 -2.19 -0.27; O 1.36 1.91 2.32; O 2.01 -1.28 2.30; Ga 1.84 2.73 0.52; Ga 2.62 0.49 2.21", "imaginary_wavenumber_cm⁻¹": 297}, "end": {"it_is": "a peroxide ion", "bonds": ["O–O at 1.516 Å"], "its_anions": [{"atom": "O", "its_metals_(and_how_many_O_each_has)": "Ga at 1.88 Å (4 O), Zn at 2.07 Å (5 O), In at 2.62 Å (5 O)", "Bader_charge_e": -0.76}, {"atom": "O", "its_metals_(and_how_many_O_each_has)": "Ga at 1.86 Å (4 O), Zn at 2.27 Å (5 O)", "Bader_charge_e": -0.69}]}, "end_over_the_start_eV": {"r²SCAN": 0.88, "HSE06": 0.82, "DD-PBE0": 0.81, "HISS": 0.75, "HSE06, relaxed": 0.81}, "barrier_eV": {"r²SCAN": 1.21, "HSE06": 1.53, "DD-PBE0": 1.58, "HISS": 1.79, "HSE06, relaxed": 1.52}, "barrier's_range_across_methods": {"eV": 0.58, "percent_of_their_mean": 38}, "zero-point_change_eV": -0.02, "rates": {"100 °C": {"prefactor_THz": 7.1, "log10_of_the_rate_per_second": {"r²SCAN": -3.5, "HSE06": -7.8, "DD-PBE0": -8.5, "HISS": -11.3, "HSE06, relaxed": -7.7}, "range_in_decades": 7.9}, "250 °C": {"prefactor_THz": 6.6, "log10_of_the_rate_per_second": {"r²SCAN": 1.2, "HSE06": -1.9, "DD-PBE0": -2.4, "HISS": -4.4, "HSE06, relaxed": -1.9}, "range_in_decades": 5.6}, "400 °C": {"prefactor_THz": 6.4, "log10_of_the_rate_per_second": {"r²SCAN": 3.8, "HSE06": 1.4, "DD-PBE0": 1.0, "HISS": -0.6, "HSE06, relaxed": 1.4}, "range_in_decades": 4.4}}}], "barriers_of_the_other_hops_that_were_found,_in_r²SCAN_at_the_lower_cutoff_eV": [1.37, 1.46, 1.62, 1.81, 1.85, 1.85, 2.12], "notes": ["In r²SCAN, HSE06, DD-PBE0, HISS and relaxed HSE06, another charge's lowest form lies under the top of every hop that was found, so it may sooner change its charge in a film that has free electrons. Doing so in place may take more."]}], "note_on_the_runs": "A run of rough relaxations has up to four, with the time of all and the steps of the longest.", "run_times": ["rough r²SCAN relaxations of a search, in our DFT code, 15 runs (169 atoms): 272 to 1,248 s each on 4 vCPUs (AMD EPYC, Intel Xeon).", "rough r²SCAN bands, with their saddles and descents, in our DFT code, 35 runs (169 atoms): 233 to 5,448 s each on 4 vCPUs (AMD EPYC, AMD EPYC 9755, Intel Xeon).", "r²SCAN saddle search and single point, in our DFT code, 3 runs (169 atoms): 253 to 411 s each on 8 vCPUs (AMD EPYC, AMD EPYC 9755).", "single points in HSE06, DD-PBE0, HISS, with the search for lower states, in our DFT code, 6 runs (169 atoms): 38 to 89 s each on one H100.", "HSE06 saddle search and single point, in our DFT code, 3 runs (169 atoms): 27 to 33 s each on one H100.", "r²SCAN relaxation and single point, in our DFT code, 3 runs (169 atoms): 163 to 394 s each on 8 vCPUs (AMD EPYC, Intel Xeon).", "HSE06 relaxation and single point, in our DFT code, 3 runs (169 atoms): 22 to 30 s each on one H100.", "the whole cell's rough r²SCAN force constants, by finite differences, in our DFT code, 5 runs (169 atoms): 179 to 220 s each on one H100."]}